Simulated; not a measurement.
{"title": "O dissolved in ScAl, between its sites and at its vacancies", "series": ["Light impurities in ScAl, at Al vacancies", "Light impurities in ScAl, at Sc vacancies", "Light impurities in ScAl, between the sites", "O in intermetallic compounds, at vacancies", "O in intermetallic compounds, between the sites"], "method": "Plane-wave PAW DFT in VASP 6.6.1, in a neutral periodic cell of the ideal crystal, of fixed size, with no spin–orbit coupling. The supercells have no spin, though PBEsol tested the guest's main structures for a moment. The learned potentials PET-OMat-S 1.0 and PET-MAD-S 1.6 proposed structures and shaped the optimiser's steps, and give none of the values. r²SCAN relaxed them with quicker settings: a coarse 2×2×2 k-mesh, a smearing of 0.2 eV, a cutoff of 400 eV, and softer PAW datasets, some with fewer semicore shells. Those also gave the guest's force constants, by central differences with the host held still. Its final energies are single points at 500 eV, with the recommended or harder datasets, on a 4×4×4 mesh in the coarse mesh's density (Harris's energy), extrapolated from a smearing of 0.1 eV to none. For those each structure was given any symmetry that it had within 0.1 Å, and stretched to those datasets' lattice, which was relaxed at 800 eV. r²SCAN+rVV10, PBEsol and RPBE gave single points at those structures on the coarse mesh, stretched to each one's own lattice (for r²SCAN+rVV10 only to first order, by the pressure), and take r²SCAN's correction for the mesh and its force constants. Each relaxed its own gases and elements.", "search": "Each potential relaxed the guest from starts all over the crystal and within 2.8 Å of each vacancy, and shook the lowest forms. Forms with a neighbour of another element in the vacancy, and the guest at that neighbour's site, were also sought. r²SCAN screened the unlike low ones by single points, and relaxed the likeliest. A lower form can be missed, and the guest meets no other defect or guest. Twenty random cases were searched again, harder and from another seed but with the same potentials. They gave no lower interstitial, and one trap that was 0.04 eV lower. ", "definitions": "A solution energy is that of putting one guest atom in the crystal, in the lowest form found, and is positive where that costs energy. It's static unless it has the zero-point energies, of the guest and the gas alone. At a vacancy the guest may take the empty site or lie beside it, and the removed atom joins its own pure element (face-centred cubic Al; hexagonal close-packed Sc), so those energies are lower in a crystal that is poor in that element, and the sites are not for one equilibrium. A binding energy is that gained when an interstitial guest meets a vacancy that is already there. A solubility is the guests per host atom in equilibrium with 1 bar of each named gas, for an ideal gas and guests that don't meet. Above about −2 it only says how far the guest's activity must fall for the solution to be dilute, and any compound that the guest forms with the host would cap it. Values at a temperature count the guest's own harmonic vibrations and its equivalent places, but not the host's vibrations, expansion, melting or changes of phase, which can be worth a decade or two. A relaxation volume is the defect's swelling of the crystal at a fixed shape: the rise in the cell's pressure times its volume, over the bulk modulus for an even scaling of the perfect crystal. A free crystal's can differ much where the crystal is anisotropic or its atoms shift under pressure, and a small one even in sign. The strain energy is roughly what the even swelling would release, and hasn't been taken off.", "known_errors": "We found no sound measurement for this sort of guest and host, so these values are unchecked. In tests, a still finer mesh moved solution and binding energies by up to 0.07 eV (6%) in eight cases, harder datasets at 600 eV by up to 0.04 eV (1%) in six, and a self-consistent density moved five solution energies by up to 0.03 eV (1%). Seventeen metals' vacancies were within 3% of a second program's. The fine mesh's own correction can be 0.6 eV (20 to 60%), so the other methods, which borrow it, aren't wholly independent. The cell's size wasn't tested. Relaxation volumes come from the coarse mesh, and were up to 12% off for five interstitials, and probably about 20% for copper's vacancy, though one doubtful test gave 50%.", "host": {"name": "ScAl", "structure": "CsCl type", "space_group": "Pm-3m (221)", "r²SCAN lattice constants, Å": [3.372, 3.372, 3.372], "r²SCAN bulk modulus, under a uniform stretch with no relaxation, GPa": 83, "supercell": "108 sites, about 14 Å or more from their images", "formation energy, eV per atom": {"r²SCAN": -0.48, "r²SCAN+rVV10": -0.49, "PBEsol": -0.46, "RPBE": -0.43}, "r²SCAN mean Bader charges, e": {"Sc": 1.28, "Al": -1.28}}, "forms": {"as an interstitial": {"solution energy, eV": {"from O₂ gas": {"static": {"r²SCAN": -4.93, "r²SCAN+rVV10": -5.04, "PBEsol": -4.75, "RPBE": -4.09}, "with zero-point energies": {"r²SCAN": -4.9, "r²SCAN+rVV10": -5.02, "PBEsol": -4.73, "RPBE": -4.07}}, "from H₂O, leaving H₂": {"static": {"r²SCAN": -2.44, "r²SCAN+rVV10": -2.56, "PBEsol": -2.12, "RPBE": -1.73}, "with zero-point energies": {"r²SCAN": -2.67, "r²SCAN+rVV10": -2.79, "PBEsol": -2.34, "RPBE": -1.95}}}, "agreement": "r²SCAN, r²SCAN+rVV10, PBEsol and RPBE put the static solution energy from O₂ gas from -5.04 to -4.09 eV, a spread of 19% of r²SCAN's value.", "log₁₀ of the solubility in this form": {"under O₂": {"100 °C": {"r²SCAN": 62.0, "r²SCAN+rVV10": 63.6, "PBEsol": 59.6, "RPBE": 50.7}, "400 °C": {"r²SCAN": 32.4, "r²SCAN+rVV10": 33.3, "PBEsol": 31.1, "RPBE": 26.1}, "800 °C": {"r²SCAN": 18.8, "r²SCAN+rVV10": 19.3, "PBEsol": 18.0, "RPBE": 14.8}}, "under H₂O and H₂": {"100 °C": {"r²SCAN": 33.7, "r²SCAN+rVV10": 35.3, "PBEsol": 29.3, "RPBE": 23.9}, "400 °C": {"r²SCAN": 17.9, "r²SCAN+rVV10": 18.8, "PBEsol": 15.4, "RPBE": 12.5}, "800 °C": {"r²SCAN": 10.7, "r²SCAN+rVV10": 11.3, "PBEsol": 9.2, "RPBE": 7.3}}}, "r²SCAN's lowest form": {"form": "The guest lies 1.69 Å from the nearest site, which is one of Al.", "guest's nearest atoms' distances, Å": {"Al": [1.9, 1.9], "Sc": [2.3, 2.3, 2.3, 2.3]}, "guest's Bader charge, e": -1.77, "guest's Bader volume, Å³": 12.4, "quanta of the guest's vibrations, meV": [42, 42, 64], "relaxation volume, Å³": 0.1, "strain energy of the fixed cell, eV": 0.0, "atoms around the guest (x y z from it, Å)": "Al 0.00 1.90 0.00; Al 0.00 -1.90 0.00; Sc -1.63 0.00 1.63; Sc 1.63 0.00 -1.63; Sc -1.63 0.00 -1.63; Sc 1.63 0.00 1.63; Al 0.00 -1.71 3.35; Al -3.35 -1.71 0.00"}}, "at the Al vacancy": {"lone vacancy's formation energy, eV": {"r²SCAN": 1.44, "r²SCAN+rVV10": 1.51, "PBEsol": 1.54, "RPBE": 1.26}, "solution energy, with the making of the vacancy, eV": {"from O₂ gas": {"static": {"r²SCAN": -4.11, "r²SCAN+rVV10": -4.16, "PBEsol": -3.8, "RPBE": -3.46}, "with zero-point energies": {"r²SCAN": -4.08, "r²SCAN+rVV10": -4.13, "PBEsol": -3.77, "RPBE": -3.43}}, "from H₂O, leaving H₂": {"static": {"r²SCAN": -1.62, "r²SCAN+rVV10": -1.67, "PBEsol": -1.16, "RPBE": -1.09}, "with zero-point energies": {"r²SCAN": -1.84, "r²SCAN+rVV10": -1.89, "PBEsol": -1.38, "RPBE": -1.31}}}, "binding energy, eV": {"static": {"r²SCAN": 0.63, "r²SCAN+rVV10": 0.62, "PBEsol": 0.58, "RPBE": 0.63}, "with zero-point energies": {"r²SCAN": 0.62, "r²SCAN+rVV10": 0.62, "PBEsol": 0.58, "RPBE": 0.62}}, "agreement": "r²SCAN, r²SCAN+rVV10, PBEsol and RPBE put the static binding energy from 0.58 to 0.63 eV, a spread of 8% of r²SCAN's value.", "log₁₀ of the vacancies per host atom that would trap half of the guests": {"100 °C": {"r²SCAN": -8.9, "r²SCAN+rVV10": -8.9, "PBEsol": -8.3, "RPBE": -9.0}, "400 °C": {"r²SCAN": -5.2, "r²SCAN+rVV10": -5.1, "PBEsol": -4.8, "RPBE": -5.2}, "800 °C": {"r²SCAN": -3.4, "r²SCAN+rVV10": -3.4, "PBEsol": -3.2, "RPBE": -3.5}}, "in r²SCAN": {"form": "The guest lies 1.62 Å from the nearest site, which is one of Al. Site with no atom of its own within 0.7 Å: Al (1.8 Å from the guest).", "guest's nearest atoms' distances, Å": {"Al": [1.84], "Sc": [2.2, 2.2, 2.2, 2.2]}, "guest's Bader charge, e": -1.63, "guest's Bader volume, Å³": 13.2, "quanta of the guest's vibrations, meV": [48, 48, 61], "relaxation volume, Å³": -2.0, "strain energy of the fixed cell, eV": 0.0, "atoms around the guest (x y z from it, Å)": "Al -1.84 0.00 0.00; Sc 0.17 1.55 -1.55; Sc 0.17 -1.55 -1.55; Sc 0.17 1.55 1.55; Sc 0.17 -1.55 1.55; Al -1.61 0.00 -3.32; Al -1.61 3.32 0.00; Al -1.61 -3.32 0.00"}}, "at the Sc vacancy": {"lone vacancy's formation energy, eV": {"r²SCAN": 1.27, "r²SCAN+rVV10": 1.33, "PBEsol": 1.32, "RPBE": 1.06}, "solution energy, with the making of the vacancy, eV": {"from O₂ gas": {"static": {"r²SCAN": -3.64, "r²SCAN+rVV10": -3.67, "PBEsol": -3.36, "RPBE": -3.02}, "with zero-point energies": {"r²SCAN": -3.61, "r²SCAN+rVV10": -3.64, "PBEsol": -3.33, "RPBE": -2.99}}, "from H₂O, leaving H₂": {"static": {"r²SCAN": -1.15, "r²SCAN+rVV10": -1.18, "PBEsol": -0.72, "RPBE": -0.65}, "with zero-point energies": {"r²SCAN": -1.38, "r²SCAN+rVV10": -1.41, "PBEsol": -0.94, "RPBE": -0.87}}}, "binding energy, eV": {"static": {"r²SCAN": -0.02, "r²SCAN+rVV10": -0.04, "PBEsol": -0.08, "RPBE": -0.01}, "with zero-point energies": {"r²SCAN": -0.02, "r²SCAN+rVV10": -0.04, "PBEsol": -0.08, "RPBE": -0.02}}, "agreement": "r²SCAN, r²SCAN+rVV10, PBEsol and RPBE put the static binding energy from -0.08 to -0.01 eV.", "note": "The guest is hardly bound, or repelled, at the places tried near that vacancy, and one further off may bind it more.", "in r²SCAN": {"form": "The guest lies 1.69 Å from the nearest site, which is one of Al. Site with no atom of its own within 0.7 Å: Sc (2.5 Å from the guest).", "guest's nearest atoms' distances, Å": {"Al": [1.85, 1.85], "Sc": [2.2, 2.27, 2.27]}, "guest's Bader charge, e": -1.74, "guest's Bader volume, Å³": 13.3, "quanta of the guest's vibrations, meV": [40, 43, 74], "relaxation volume, Å³": -7.1, "strain energy of the fixed cell, eV": 0.01, "atoms around the guest (x y z from it, Å)": "Al -0.23 -1.82 -0.23; Al -0.23 1.82 -0.23; Sc 1.55 0.00 1.55; Sc -1.66 0.00 1.54; Sc 1.54 0.00 -1.66; Al -3.29 1.55 -0.28; Al -3.29 -1.55 -0.28; Al -0.28 1.55 -3.29"}}}, "run_times": ["a perfect crystal, relaxed in r²SCAN in VASP, 4 runs (1 to 2 atoms): 33 to 265 s each on 32 vCPUs (AMD EPYC, Intel Xeon).", "a perfect crystal, relaxed in PBEsol in VASP, 3 runs (1 to 2 atoms): 27 to 106 s each on 32 vCPUs (AMD EPYC).", "a perfect crystal, relaxed in RPBE in VASP, 3 runs (1 to 2 atoms): 27 to 97 s each on 32 vCPUs (AMD EPYC).", "a perfect crystal, relaxed in r²SCAN+rVV10 in VASP, 3 runs (1 to 2 atoms): 52 to 306 s each on 32 vCPUs (AMD EPYC).", "a reference gas, relaxed in r²SCAN in VASP, with its vibrations, 3 runs (2 to 3 atoms): 197 to 478 s each on 16 vCPUs (AMD EPYC).", "a reference gas, relaxed in PBEsol in VASP, with its vibrations, 3 runs (2 to 3 atoms): 195 to 297 s each on 16 vCPUs (AMD EPYC, Intel Xeon).", "a reference gas, relaxed in RPBE in VASP, with its vibrations, 3 runs (2 to 3 atoms): 90 to 297 s each on 16 vCPUs (AMD EPYC, Intel Xeon).", "a reference gas, relaxed in r²SCAN+rVV10 in VASP, with its vibrations, 3 runs (2 to 3 atoms): 550 to 1,077 s each on 16 vCPUs (AMD EPYC).", "single points in r²SCAN and r²SCAN+rVV10 in VASP, with Bader charges by critic2, and r²SCAN's levels on the fine mesh, 7 runs (107 to 109 atoms): 3,251 to 8,433 s each on 32 vCPUs (AMD EPYC, Intel Xeon).", "a PBEsol single point in VASP, on the coarse mesh, 7 runs (107 to 109 atoms): 797 to 1,428 s each on 16 vCPUs (AMD EPYC, Intel Xeon).", "a RPBE single point in VASP, on the coarse mesh, 7 runs (107 to 109 atoms): 857 to 1,803 s each on 16 vCPUs (AMD EPYC, Intel Xeon).", "a search for forms and paths with the learned potential PET-OMat-S 1.0, which only proposes structures (109 atoms): 309 s on 8 vCPUs (AMD EPYC).", "a search for forms and paths with the learned potential PET-MAD-S 1.6, which only proposes structures (109 atoms): 250 s on 8 vCPUs (Intel Xeon).", "the choice of the next runs, with any further paths from the learned potential PET-OMat-S 1.0, 3 runs: 2 s each on 4 vCPUs (AMD EPYC).", "a r²SCAN single point in VASP, to screen a proposed structure, 10 runs (107 to 109 atoms): 648 to 2,670 s each on 16 vCPUs (AMD EPYC, Intel Xeon).", "a r²SCAN relaxation in VASP, with the guest's force constants, 3 runs (108 to 109 atoms): 3,366 to 5,496 s each on 32 vCPUs (AMD EPYC).", "a r²SCAN search for a saddle in VASP, with the guest's force constants and a descent to its ends (109 atoms): 12,938 s on 32 vCPUs (Intel Xeon).", "PBEsol single points in VASP, with and without spin, 4 runs (108 to 109 atoms): 2,437 to 3,051 s each on 16 vCPUs (AMD EPYC).", "a search for single sites' forms with the learned potential PET-MAD-S 1.6, which only proposes structures, 2 runs (107 atoms): 160 to 167 s each on 4 vCPUs (AMD EPYC).", "a search for single sites' forms with the learned potential PET-OMat-S 1.0, which only proposes structures, 2 runs (107 atoms): 100 to 107 s each on 4 vCPUs (AMD EPYC).", "a r²SCAN relaxation in VASP, 2 runs (107 atoms): 1,188 to 1,536 s each on 32 vCPUs (AMD EPYC, Intel Xeon).", "a search for the guest's forms at a vacancy with the learned potential PET-OMat-S 1.0, which only proposes structures, 4 runs (108 atoms): 102 to 149 s each on 8 vCPUs (AMD EPYC, Intel Xeon).", "a search for the guest's forms at a vacancy with the learned potential PET-MAD-S 1.6, which only proposes structures, 2 runs (108 atoms): 88 to 265 s each on 8 vCPUs (AMD EPYC)."]}